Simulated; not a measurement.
{"formula": "V5Ru2", "space_group": "C2/m", "property": "plasma frequency and Fermi velocity", "method": {"name": "r²SCAN", "program": "The DFT code and BoltzTraP2 26.3.1", "known_error": "In our tests on 28 metals, its plasma frequencies missed the measured ones by 13% in the median and were mostly too high, most of all in the magnets Fe and FeSn, at 1.7 and 2.6 times the measured."}, "notes": ["BoltzTraP2 interpolated the bands from 4912 irreducible k-points. The sums over the Fermi surface are at 300 K, without spin–orbit coupling. The plasma frequency is Drude's, unscreened. All electrons are taken to have one mean free path λ, which isn't calculated. Correlations that make electrons heavier are left out."], "values": {"plasma_frequency_eV": 5.02, "rms_fermi_velocity_1e5_m_per_s": 4.6, "resistivity_times_mean_free_path_1e-16_ohm_m2": 9.83, "lowest_plasma_frequency_eV": 4.85, "highest_plasma_frequency_eV": 5.16, "resistivity_times_mean_free_path_along_best_axis_1e-16_ohm_m2": 9.43, "resistivity_times_mean_free_path_along_worst_axis_1e-16_ohm_m2": 10.6}, "structure": {"cell": {"a": 9.469, "b": 2.963, "c": 6.638, "beta": 98.16}, "sites": [["V", "2a", 0, 0, 0], ["V", "4i", 0.1446, 0, 0.4261], ["V", "4i", 0.2852, 0, 0.8582], ["Ru", "4i", 0.4288, 0, 0.286]], "relaxed_in": "r²SCAN", "starting_structure": "a guess, made by putting other elements into another crystal's structure, and relaxing or resizing it with learned potentials"}, "ground_state": {"method": "r²SCAN", "program": "dft", "energy_above_hull_meV_per_atom": 0, "magnetic_order": "none"}, "notes_on_the_results": {"notes": ["The plasma frequency is 5.16 eV along b, 5.05 at 2° from the normal to the bc plane and 4.85 at 2° from c, with a root mean square of 5.02. On their own k-mesh, these sums have 0.60 states per eV and atom at the Fermi level.", "The resistivity times λ is 9.43 × 10⁻¹⁶ Ω m² at 4° from the normal to the bc plane, 9.52 along b and 10.6 at 4° from c, with a harmonic mean of 9.83."]}, "run_times": {"this_property": ["r²SCAN single point with band energies, 10 runs (7 atoms, 480 k-points): from 9 s (bands at 320 k-points) to 21 s (bands at 1,637 k-points) on 16 vCPUs (AMD EPYC), summing to 2.3 min.", "BoltzTraP2, band interpolation and Boltzmann transport, 3 runs (7 atoms, 8 bands): from 6 s (257 irreducible k-points) to 14 s (1,667 irreducible k-points) on 4 vCPUs (AMD EPYC), summing to 27 s.", "BoltzTraP2, band interpolation and Boltzmann transport (7 atoms, 8 bands, 4,912 irreducible k-points): 55 s on 32 vCPUs (AMD EPYC).", "Together these used 68 vCPU-minutes."]}}